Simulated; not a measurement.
{"material": "Fddd TiSi₂(010) on I-42d SiO₂(101)", "family": "metals on semiconductors and insulators", "design": {"substrate": "SiO2 I-42d", "film": "TiSi2", "fit": 1}, "method": "One abrupt interface between two stoichiometric slabs in vacuum, at 0 K, with the film strained to the substrate. Indices are on the axes of each space group's standard setting. Each crystal was relaxed beforehand in r²SCAN+rVV10 in VASP. The learned potential PET-MAD ranked its faces and endings, and with D3 chose the arrangement, and but for magnetic metals and some other magnets set the film's thinning and inner displacements and each slab's far face, which DFT holds as they are. r²SCAN+rVV10 in our DFT code (PAW, 480 eV, dipole correction) relaxed up to 6 Å on each side of the interface, and the same atoms of each slab alone, for up to three pairs of endings. The values are those of the pair whose joined cell has the lowest energy in that DFT, once their unlike far faces are allowed for. The joined cells have the same atoms, and what one far face costs more than another is taken from single points of the same method, on slabs as wide as one repeat of the ending, which have those far faces, as the potential relaxed them, under the same top. Band edges are those of the unstrained bulk crystals in HSE06, plus any spin–orbit shift, lined up by the atoms' potentials in each slab's middle, and followed to the interface along any field there.", "check_against_measurements": {"summary": "The barriers were compared with published measurements on 249 pairs, whatever face was measured and with a pair's two barriers related by its measured gap, and were 0.45 eV off for electrons and 0.53 for holes (root mean square), with the largest misses on wide gaps. Their differences between two substrates under one metal beat predicting none, though for electrons only narrowly without the gaps of over 5 eV, but those between two metals on one substrate didn't: they were 0.44 eV off against 0.38, though 70% of those measured at 0.2 eV or more had the right sign. The works were compared with those of 62 pairs, mostly from liquid drops on ceramics or glass and then raised by 28% (the median by which the solid metals' calculated surface energies exceed their liquids' measured surface tensions), and were 0.76 J/m² too high on average, most of all on nitrides, SiC and diamond, and their differences were worse than predicting none (1.04 against 0.54 J/m²). The dipole is unchecked. Where two metals' barriers were calculated to differ by 0.65 eV or more, the measured difference was typically a third of that, so a ranking of metals is the calculation's, and may not hold in real contacts. The 25 electron barriers that were calculated at 0.6 eV or less, with 1.5 eV or more for holes, were 0.5 eV too low on average. About a fifth of the library was added after this comparison: most of its magnets, ordered alloys and semimetals, every crystal of over 24 atoms, and those with Pr, Nd or a noble gas. Eleven electron barriers with those metals, seven of them Cr's, were then 0.77 eV off, or 0.43 without Cr on BN, which was 2.2 eV too low. Three more were stopped unfinished.", "properties": {"electron barrier": {"bar": "missed, with an error in a change of substrate of 0.63 eV, against a bar of 0.40 and 1.31 for predicting no change", "least_change_taken_as_resolved": "0.65 eV"}, "hole barrier": {"bar": "missed, with an error in a change of substrate of 0.80 eV, against a bar of 0.40 and 1.71 for predicting no change", "least_change_taken_as_resolved": "0.8 eV"}}, "failed": {"a barrier's change between two metals on one substrate": "an error of 0.44 eV, against a bar of 0.40 and 0.38 for predicting no change", "work of separation": "an error in a change of 1.04 J/m², against a bar of 0.45 and 0.54 for predicting no change"}}, "known_limit": "Against measurements of liquid metals on crystals with a gap, this method's works of separation did worse than predicting no change. They are those of ideal, clean faces, and can be many times the measured ones, above all on diamond, SiC and nitrides. Our DFT code often warns that a k-mesh, which is shifted off Γ, lacks the crystal's symmetry. For 107 bulk crystals with that warning, the HSE06 gaps were within 0.1 eV of VASP's. Its effect on the slabs is untested.", "warnings": ["Nothing tests how far the two crystals would react in time, or whether this interface could be grown. Other faces, endings or oxygen contents can give very different values."], "caution": "Some of these results are doubtful; see the notes after them.", "substrate": {"formula": "SiO2", "space_group": "I-42d", "lattice_lengths_A": [4.886, 4.886, 7.298], "face": "(101)", "cells_in_the_ending": 2, "outer_planes_before_relaxing": "O, Si₂O₂ at 1.6 Å, O₂ at 2.0 Å, Si₂O₂ at 2.5 Å", "on_the_relaxed_bare_face": "each element's outermost atom lies at a depth of 0.0 Å for O and 1.1 Å for Si", "hse06_gap_eV": 7.83, "r2scan_rvv10_gap_without_spin_orbit_coupling_eV": 6.53, "spin_orbit_coupling_included": false, "bare_ionisation_energy_eV": null, "bare_electron_affinity_eV": null}, "film": {"formula": "TiSi2", "space_group": "Fddd", "lattice_lengths_A": [4.777, 8.226, 8.508], "face": "(010)", "cells_in_the_ending": 1, "outer_planes_before_relaxing": "Si, Ti at 0.7 Å, Si at 1.4 Å, Si at 2.1 Å", "on_the_relaxed_bare_face": "each element's outermost atom lies at a depth of 0.0 Å for Si and 0.6 Å for Ti", "note": "The lattice lengths are the unstrained crystal's, and the bare levels the strained film's.", "bare_work_function_eV": 4.54}, "fit": "2 cells of TiSi₂(010) on 2 of SiO₂(101), with [100] along [010], in 42.9 Å² and 96 atoms; the film is strained by +3.2% and +2.3% in the plane and −0.6% along its normal", "values": {"electron_barrier_eV": 2.36, "hole_barrier_eV": 5.47, "work_of_separation_J_per_m2": null, "shortest_distance_across_A": 1.8, "interface_dipole_eV": null}, "standard_errors": {}, "definitions": {"electron_barrier_eV": "The substrate's conduction edge less the Fermi level.", "hole_barrier_eV": "The Fermi level less the substrate's valence edge.", "work_of_separation_J_per_m2": "The energy to part the interface into two relaxed slabs, with the film still strained.", "shortest_distance_across_A": "The shortest distance between an atom of the substrate and one of the film.", "interface_dipole_eV": "How far joining raises the film's levels against the substrate's, from where a common vacuum level puts them."}, "search": ["SiO₂(101) is made neutral by a partly filled outer plane, and ends, before relaxing and in 2 cells of its face, in O, Si₂O₂ at 1.6 Å, O₂ at 2.0 Å, Si₂O₂ at 2.5 Å", "TiSi₂ ends, before relaxing and in one cell of its face, in Si, Ti at 0.7 Å, Si at 1.4 Å, Si at 2.1 Å"], "other_endings": null, "bonding": "shortest distance across 1.80 Å (Si–O, the film's atom first); contacts within 1.17 times their covalent radii and 0.7 Å of both atoms' shortest: Si–O 2.3 per nm² at 1.80 Å, Ti–O 4.7 per nm² at 2.08–2.56 Å, Si–Si 2.3 per nm² at 2.34 Å", "structure": {"cell_A": [[4.886, 0.0, 0.0], [0.0, 8.782, 0.0], [0.0, 0.0, 46.08]], "symbols": "O Si Si O O O O O O Si Si O O Si Si O O O O O O Si Si O O Si Si O O O O O O Si Si O O Si Si O O O O O O Si Si O O Si Si O O O O O O Si Si O Si Ti Si Si Ti Si Si Ti Si Si Ti Si Si Ti Si Si Ti Si Si Ti Si Si Ti Si Si Ti Si Si Ti Si Si Ti Si Si Ti Si", "substrate_atoms": 60, "positions_from_the_learned_potential_A": [[2.98, 2.51, 7.03], [4.62, 6.59, 9.08], [2.4, 2.22, 8.42], [3.55, 5.54, 8.63], [1.16, 1.14, 8.59], [1.74, 3.58, 9.2], [4.25, 8.09, 9.11], [1.18, 6.15, 9.45], [3.54, 1.76, 9.56], [2.33, 4.97, 9.59], [4.84, 0.84, 9.57], [2.95, 5.14, 11.07], [0.5, 0.66, 11.08], [0.0, 0.63, 12.62], [2.44, 5.02, 12.62], [3.66, 8.36, 12.69], [1.22, 3.97, 12.69], [1.92, 6.46, 13.13], [4.36, 2.07, 13.13], [1.22, 0.16, 13.56], [3.66, 4.56, 13.56], [2.44, 7.9, 13.63], [4.89, 3.5, 13.63], [2.97, 7.82, 15.16], [0.53, 3.43, 15.16], [0.0, 3.35, 16.68], [2.44, 7.74, 16.68], [3.66, 2.3, 16.75], [1.22, 6.69, 16.75], [1.92, 0.39, 17.19], [4.36, 4.78, 17.19], [1.22, 2.88, 17.62], [3.66, 7.27, 17.62], [2.44, 1.83, 17.69], [4.89, 6.22, 17.69], [2.97, 1.75, 19.22], [0.53, 6.14, 19.22], [0.0, 6.06, 20.74], [2.44, 1.67, 20.74], [3.66, 5.01, 20.81], [1.22, 0.62, 20.81], [1.92, 3.11, 21.25], [4.36, 7.5, 21.25], [1.21, 5.59, 21.71], [3.66, 1.22, 21.7], [2.44, 4.55, 21.72], [4.87, 0.16, 21.75], [3.06, 4.47, 23.23], [0.37, 0.03, 23.33], [0.58, 0.56, 24.82], [2.68, 5.01, 24.69], [4.53, 8.51, 25.92], [1.11, 4.73, 24.93], [3.0, 6.58, 24.84], [0.25, 2.15, 24.88], [2.1, 0.26, 25.24], [3.58, 4.15, 25.76], [3.01, 7.84, 25.86], [0.22, 3.58, 25.62], [0.92, 3.37, 27.07], [2.69, 3.83, 39.05], [3.26, 6.45, 38.46], [4.57, 4.33, 37.67], [0.81, 6.48, 37.33], [2.04, 4.3, 36.51], [3.28, 6.48, 35.75], [4.49, 4.29, 35.18], [0.82, 6.49, 34.5], [2.05, 4.3, 33.78], [3.26, 6.49, 33.17], [4.48, 4.29, 32.45], [0.81, 6.5, 31.78], [2.04, 4.3, 31.22], [3.25, 6.51, 30.44], [4.43, 4.26, 29.72], [0.65, 6.38, 29.29], [2.04, 4.35, 28.52], [2.48, 6.94, 27.95], [0.25, 8.22, 39.05], [0.81, 2.06, 38.46], [2.13, 8.73, 37.67], [3.25, 2.09, 37.33], [4.48, 8.7, 36.51], [0.84, 2.09, 35.75], [2.04, 8.68, 35.18], [3.27, 2.1, 34.5], [4.49, 8.69, 33.78], [0.82, 2.1, 33.17], [2.05, 8.68, 32.43], [3.26, 2.1, 31.71], [4.49, 8.7, 31.18], [0.83, 2.13, 30.48], [2.09, 8.72, 29.69], [3.35, 2.05, 29.12], [4.61, 8.66, 28.35], [1.18, 1.87, 28.0]], "relaxed_positions_A": [[2.98, 2.51, 7.03], [4.62, 6.59, 9.08], [2.4, 2.22, 8.42], [3.55, 5.54, 8.63], [1.16, 1.14, 8.59], [1.74, 3.58, 9.2], [4.25, 8.09, 9.11], [1.18, 6.15, 9.45], [3.54, 1.76, 9.56], [2.33, 4.97, 9.59], [4.84, 0.84, 9.57], [2.95, 5.14, 11.07], [0.5, 0.66, 11.08], [0.0, 0.63, 12.62], [2.44, 5.02, 12.62], [3.66, 8.36, 12.69], [1.22, 3.97, 12.69], [1.92, 6.46, 13.13], [4.36, 2.07, 13.13], [1.22, 0.16, 13.56], [3.66, 4.56, 13.56], [2.44, 7.9, 13.63], [4.89, 3.5, 13.63], [2.97, 7.82, 15.16], [0.53, 3.43, 15.16], [0.0, 3.35, 16.68], [2.44, 7.74, 16.68], [3.66, 2.3, 16.75], [1.22, 6.69, 16.75], [1.92, 0.39, 17.19], [4.36, 4.78, 17.19], [1.22, 2.88, 17.62], [3.66, 7.27, 17.62], [2.44, 1.83, 17.69], [4.89, 6.22, 17.69], [2.97, 1.75, 19.22], [0.53, 6.14, 19.22], [0.0, 6.06, 20.74], [2.44, 1.67, 20.74], [3.66, 5.01, 20.81], [1.22, 0.62, 20.81], [1.92, 3.11, 21.25], [4.36, 7.5, 21.25], [1.22, 5.6, 21.69], [3.67, 1.22, 21.68], [2.45, 4.55, 21.74], [4.88, 0.15, 21.77], [3.08, 4.44, 23.21], [0.39, 0.03, 23.33], [0.62, 0.51, 24.85], [2.75, 4.96, 24.7], [4.54, 8.5, 25.92], [1.17, 4.69, 24.93], [3.1, 6.54, 24.79], [0.37, 2.11, 24.89], [2.12, 0.13, 25.27], [3.65, 4.06, 25.71], [3.06, 7.74, 25.9], [0.3, 3.54, 25.65], [0.97, 3.37, 27.12], [2.66, 3.95, 39.21], [3.22, 6.57, 38.61], [4.53, 4.45, 37.82], [0.78, 6.6, 37.48], [2.0, 4.42, 36.66], [3.25, 6.6, 35.9], [4.45, 4.41, 35.34], [0.79, 6.61, 34.66], [2.01, 4.41, 33.93], [3.23, 6.61, 33.33], [4.45, 4.41, 32.56], [0.77, 6.62, 31.87], [2.01, 4.42, 31.33], [3.24, 6.63, 30.53], [4.41, 4.4, 29.82], [0.69, 6.58, 29.27], [1.96, 4.38, 28.64], [2.75, 6.72, 27.98], [0.21, 8.34, 39.21], [0.78, 2.18, 38.61], [2.09, 8.84, 37.82], [3.22, 2.21, 37.48], [4.44, 8.81, 36.66], [0.8, 2.21, 35.9], [2.01, 8.8, 35.34], [3.23, 2.22, 34.66], [4.45, 8.8, 33.93], [0.78, 2.22, 33.33], [2.01, 8.81, 32.56], [3.23, 2.22, 31.85], [4.46, 8.81, 31.29], [0.79, 2.24, 30.57], [2.0, 8.77, 29.75], [3.31, 2.17, 29.22], [4.48, 8.78, 28.47], [1.24, 1.86, 28.05]], "largest_force_eV_per_A": 0.057}, "notes_on_the_results": {"warnings": ["The slab of SiO₂ carries a field, by which its levels are put 0.21 eV higher at the interface than in its middle. The values are less sure for that.", "Alone, the slab of SiO₂ has states deep in its gap, as a face that isn't fully reconstructed does. Its bare levels, the dipole and the work may therefore be far from a real surface's, and so may the line-up where the crystals hardly bond.", "The joined cell has rearranged, moving an atom of O in SiO₂ by 1.6 Å, and another search could end elsewhere.", "Alone, the slab of SiO₂ has rearranged, moving an atom of Si by 2.8 Å. Its bare levels are that slab's, and the work is measured against it.", "The comparison with measurements ranked the pairs of endings by their works of separation less the learned potential's costs of cutting their faces, and wasn't repeated with this ranking."], "why_null": "Values of bare_ionisation_energy_eV, bare_electron_affinity_eV, work_of_separation_J_per_m2, interface_dipole_eV and other_endings that aren't known to be sound are left out."}, "run_times": ["structure search with the learned potential PET-MAD and D3 (96 atoms): 324 s on 16 vCPUs (AMD EPYC).", "r²SCAN+rVV10 potentials and edges of a bulk crystal in our DFT code (6 atoms): 6 s on 16 vCPUs (AMD EPYC).", "HSE06 band edges of a bulk crystal in our DFT code (6 atoms): 8 s on 16 vCPUs (AMD EPYC).", "r²SCAN+rVV10 relaxation of a slab in our DFT code, 5 runs (36 to 96 atoms): 45 to 344 s each on 16 vCPUs (AMD EPYC, Intel Xeon).", "r²SCAN+rVV10 single point of a slab in our DFT code, 5 runs (36 to 96 atoms): 18 to 433 s each on 16 vCPUs (AMD EPYC, Intel Xeon).", "r²SCAN+rVV10 single points of two or three slabs that differ in their far faces, for the ranking, in our DFT code (60 to 72 atoms): 108 s on 16 vCPUs (Intel Xeon).", "HSE06 band edges of SiO₂, at listed points and over the zone, in our DFT code (6 atoms): 9 s on 16 vCPUs (AMD EPYC)."]}